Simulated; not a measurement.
{"film": "amorphous Ga–Zn oxide (Ga:Zn = 2:1)", "defect": "one F in place of an O", "series": "F atoms in place of O in amorphous Ga–Zn oxide (Ga:Zn = 2:1), from site to site", "method": "Plane-wave PAW DFT in our DFT code, at the one k-point (¼, ¼, ¼) and at the film's own fixed lattice. r²SCAN found the structures, with the middle of a smooth cutoff at 330 eV in the searches and then at 540 eV. HSE06, DD-PBE0 and HISS are single points at those structures, at 510 eV. DD-PBE0 has 1/ε∞ = 0.313 of exact exchange, by the film's calculated ε∞, and HISS is a double range-separated hybrid. An even number of electrons was relaxed without spin, and then tested for a lower magnetic state in r²SCAN, but not in the hybrids. \"HSE06, relaxed\" is no single point, but has each structure converged again in HSE06. At each charge DFT relaxed starting structures about the site. Where a first round of those gave a form of the wanted sort, with an even number of electrons, a learned potential proposed more. The lowest form of that sort was taken, which needn't be the lowest in the cell. Where hops were searched, it then settled, step by step, into any lower minimum that it reaches with its charge kept, either over less than 0.2 eV or, if that minimum is no hop away, by a way no higher than its lowest hop. The film wasn't annealed about it. At +1 it's the ion F⁻ at the chosen O's site, or within 2.5 Å of it. At −1, r²SCAN searched for a form that traps two further electrons on metals, of which one lies within 4.2 Å of that site or of the ion. Where there is none, or the level (+1/−1) lies over the conduction edge, it's a shallow donor as far as this search shows, and any such trap is at most metastable. Its starts had the ion at or beside its site, so that form and level are for an ion that has had no time to diffuse away. Parting into a neutral vacancy and a distant ion is often lower, and is estimated apart, where both were calculated. That adds the vacancy's formation energy to that of the added ion that is its cell's lowest in r²SCAN, with no interaction or barrier. Charge 0 wasn't searched, since all three traps of one electron that we tested gave it to the band in a larger cell. A hop moves the defect by over 1.5 Å, or changes which anions are bonded to each other. It keeps its charge all the way, and in r²SCAN has a barrier back of at least 0.15 eV. Ways on which the charge leaves for a band weren't aimed at, and don't count. A move of under 2.5 Å counts only if the ion both loses a metal and gains one. Changing places with an O was hardly searched. A hop may only cross the void that it's in, and leaving that can take several times as much, so the lowest doesn't show how mobile it is. Its hops were aimed at places between the film's atoms. Most leave its own site vacant, though an O may move in. Those by way of a second vacancy, which may be far lower, weren't searched. A hop's barrier is r²SCAN's highest saddle over the start, with no zero-point energy or correction for images. Where it has several, those within 0.1 eV of that one were tested too, and some lower ones, as where its prefactor is large. Its rate adds the waiting time over any of them that lengthens the wait by a quarter or more in some method. An untested one may still be the slowest. A rate is along that one way, and counts no time in any minimum but the start. A hop's end may fall further. A single hop may be undone, so these aren't the activation energies of diffusion. Climbing-image nudged elastic bands (NEBs) ran towards the likeliest neighbouring minima. A saddle was sought at each hump, and any that converged was relaxed down both sides, until saddles, or NEBs with no hump, joined the two ends, or a few rounds had run. The lowest hops found are given, with each sort of end in turn. Rates are from harmonic transition-state theory with quantum modes and no thermal expansion, times Skodje and Truhlar's tunnelling factor for a parabolic barrier. A prefactor is one saddle's rate divided by exp(−barrier/kT), so it includes the zero-point energy, which the barrier leaves out. Every method's rate has r²SCAN's prefactor, in which any other mode within 15 cm⁻¹ of zero counts as 15. The modes are the whole cell's, at the lower cutoff. Structures and charges are r²SCAN's. A way that was still unjoined after a few rounds of NEBs was dropped, unless those put it under every joined hop, in which case more were run. In, Ga and Zn count as bonded to O, F or N within 2.65, 2.35 and 2.5 Å, and to Cl within 0.35 more. Two anions are bonded within 2.1 Å, or 2.3 with Cl. A metal's count of O leaves out an added O₂. Its bond to O is broken or made if it passes that length by 0.15 Å on both sides.", "film's_making": "The film is modelled by 8 cubic, periodic and stoichiometric cells of 168 atoms, with no surface and no hydrogen of their own. A learned potential cooled each from a melt, at 10 K/ps from 1,900 to 700 K, at no pressure. r²SCAN relaxed the cells to zero pressure, though a cube keeps a shear stress of about 1 GPa, and aged them: it put a vacancy (neutral, and +2) or a proton at each O, or a hydride beside each metal atom, relaxed, undid that and relaxed again, and kept any form that was over 0.04 eV lower with no O–O or metal–metal bond. A wider search can still find lower ones. A sputtered or ALD film isn't made so, and its structure may differ.", "known_errors": "At 14 sites of seven such defects in two compositions, r²SCAN's search was repeated with about twice the starts and paths. Two, of F and Cl in an O's place, found lower starts and hadn't ended. Of the others' 14 lowest barriers, eight stayed within 0.05 eV, and six fell, by 3 to 23%, so a lower hop is often missed. Converged again in cells four times as large, in r²SCAN at the lower cutoff, 13 barriers moved by 0.06 eV (root mean square; 4% of their mean), and one of them by about 20%. Another, which moves 26 atoms, didn't converge there. At the same structures, 94 r²SCAN barriers, none of them O₂'s, differed in VASP by 0.05 eV (root mean square; 4% of their mean), and the oxide ion's by 9%. Against the RPA at the same structures, 131 barriers of F, Cl, N₂ and the oxide ion differed by 8% in r²SCAN, 4% in HSE06, 5% in DD-PBE0 and 14% in HISS (root mean squares, over their mean of 1.3 eV). These defects' prefactors weren't tested, and nor was the harmonic approximation.", "lab_check": "We know of no measured barrier or rate that is surely this defect's, so these values are unchecked.", "cell": {"atoms": "Ga48 Zn24 O96", "side_Å": 12.8, "film's_density_g/cm³": 5.08}, "site": "cell 4, site 104 (Ga2Zn), an O that was chosen at random, apart from its cell's others", "charges": [{"charge": "+1", "start": {"it_is": "a fluoride ion", "its_anions": [{"atom": "F", "its_metals_(and_how_many_O_each_has)": "Ga at 1.95 Å (4 O), Ga at 2.05 Å (4 O), Zn at 2.45 Å (3 O)", "Bader_charge_e": -0.8}]}, "search": "36 relaxations at neighbouring places, 35 NEBs and 33 saddles, some of which may be the same", "hops": [{"hop": "F moves to another place", "its_move_Å": 2.29, "its_metals": {"kept": "none", "lost": "Ga2Zn", "gained": "Ga"}, "from_its_site_at_the_start_and_the_end_Å": [0.2, 2.4], "an_O_ends_within_1_Å_of_where_it_was": false, "saddles_on_the_way": 1, "film's_change": {"furthest_move": "F by 2.29 Å", "move_over_0.5_Å": "1 F, 1 Ga, 2 O and 1 Zn", "bonds_broken": "1 Ga–O", "bonds_made": "1 Ga–O and 4 Zn–O"}, "saddle": {"its_unstable_mode_moves_most": "F", "its_anions": [{"atom": "F", "its_metals_(and_how_many_O_each_has)": "Ga at 2.06 Å (4 O), Zn at 2.21 Å (3 O)", "Bader_charge_e": -0.81}], "atoms_within_3.5_Å_of_the_moving_F_xyz": "F 0.00 0.00 0.00; Ga 1.93 0.42 -0.58; Zn 0.60 0.29 2.11; Ga 0.34 -2.03 -1.30; O 1.97 -1.38 -0.94; O 2.32 0.64 1.26; O -1.48 1.43 -1.93; O 1.45 1.54 -1.96; O 0.11 -1.51 2.48; Ga -1.46 2.50 -0.45; O -0.56 -1.50 -2.79; Zn -2.31 -0.32 -2.39; O -2.57 -0.09 2.13; Ga -1.76 -1.61 2.53; O -3.32 -0.70 -0.78", "imaginary_wavenumber_cm⁻¹": 130}, "end": {"it_is": "a fluoride ion", "its_anions": [{"atom": "F", "its_metals_(and_how_many_O_each_has)": "Ga at 1.83 Å (3 O)", "Bader_charge_e": -0.79}]}, "end_over_the_start_eV": {"r²SCAN": 0.81, "HSE06": 0.86, "DD-PBE0": 0.95, "HISS": 1.11, "HSE06, relaxed": 0.86}, "barrier_eV": {"r²SCAN": 1.08, "HSE06": 1.1, "DD-PBE0": 1.18, "HISS": 1.32, "HSE06, relaxed": 1.11}, "barrier's_range_across_methods": {"eV": 0.24, "percent_of_their_mean": 21}, "zero-point_change_eV": -0.08, "rates": {"100 °C": {"prefactor_THz": 14.0, "log10_of_the_rate_per_second": {"r²SCAN": -1.4, "HSE06": -1.8, "DD-PBE0": -2.8, "HISS": -4.6, "HSE06, relaxed": -1.8}, "range_in_decades": 3.2}, "250 °C": {"prefactor_THz": 10.0, "log10_of_the_rate_per_second": {"r²SCAN": 2.6, "HSE06": 2.4, "DD-PBE0": 1.6, "HISS": 0.3, "HSE06, relaxed": 2.3}, "range_in_decades": 2.3}, "400 °C": {"prefactor_THz": 8.8, "log10_of_the_rate_per_second": {"r²SCAN": 4.9, "HSE06": 4.7, "DD-PBE0": 4.1, "HISS": 3.1, "HSE06, relaxed": 4.6}, "range_in_decades": 1.8}}}], "barriers_of_the_other_hops_that_were_found,_in_r²SCAN_at_the_lower_cutoff_eV": [1.4, 1.5, 1.78, 2.34, 2.73]}], "note_on_the_runs": "A run of rough relaxations has up to four, with the time of all and the steps of the longest.", "run_times": ["rough r²SCAN relaxations of a search, in our DFT code, 10 runs (168 atoms): 315 to 919 s each on 4 vCPUs (AMD EPYC, AMD EPYC 9755).", "rough r²SCAN bands, with their saddles and descents, in our DFT code, 35 runs (168 atoms): 239 to 4,004 s each on 4 vCPUs (AMD EPYC, AMD EPYC 9755, Intel Xeon).", "r²SCAN saddle search and single point, in our DFT code (168 atoms): 337 s on 8 vCPUs (AMD EPYC 9755).", "single points in HSE06, DD-PBE0, HISS, with the search for lower states, in our DFT code, 2 runs (168 atoms): 37 to 45 s each on one H100.", "HSE06 saddle search and single point, in our DFT code (168 atoms): 30 s on one H100.", "r²SCAN relaxation and single point, in our DFT code (168 atoms): 420 s on 8 vCPUs (Intel Xeon).", "HSE06 relaxation and single point, in our DFT code (168 atoms): 25 s on one H100.", "the whole cell's rough r²SCAN force constants, by finite differences, in our DFT code, 2 runs (168 atoms): 194 to 200 s each on one H100."]}